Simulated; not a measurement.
{"formula": "LiBaGdO3", "space_group": "Cmcm", "property": "magnetic ground state among collinear orders", "method": {"name": "r²SCAN", "program": "dft", "known_error": "On compounds whose moments are Gd's in our tests, it told rightly whether a magnet has a net moment or is an antiferromagnet in 74 of 88, and gave a net moment to 14 of the 68 antiferromagnets. Its competing phases and elements may have used any of our builds. Put on one zero, their energies agreed within 0.13 meV per atom in nine of ten, but about one magnetic run in fifty ended in another state."}, "notes": ["The moments are spins alone, and a site's is that within a sphere whose radius is about 0.4 of its atom's shortest bond.", "The gap in r²SCAN is typically 20 to 30% too narrow, by our tests."], "caution": "Some of these results are doubtful; see the notes after them.", "structure": {"cell": {"a": 3.531, "b": 11.575, "c": 8.844}, "sites": [["Li", "4c", 0, 0.4687, 0.25], ["Ba", "4c", 0, 0.7422, 0.25], ["Gd", "4a", 0, 0, 0], ["O", "4c", 0, 0.0587, 0.25], ["O", "8f", 0, 0.3795, 0.0708]], "relaxed_in": "r²SCAN", "starting_structure": "a guess, made by putting other elements into another crystal's structure, and relaxing or resizing it with learned potentials"}, "values": {"magnetic_order": "antiferromagnetic", "kind_of_order_is_decided_in_this_method": true, "net_moment_μB_per_formula_unit": 0.0, "site_moments_μB": {"Gd": [6.85, -6.85]}, "list_of_orders": [{"order": "the ground state's order (spins opposed in all of the Gd–Gd pairs at 3.53 Å, all at 4.42 Å and half at 6.05 Å)", "energy_meV_per_magnetic_atom": -3.0}, {"order": "spins opposed in all of the Gd–Gd pairs at 3.53 Å, half at 4.42 Å and half at 6.05 Å", "energy_meV_per_magnetic_atom": -2.8}, {"order": "spins opposed in all of the Gd–Gd pairs at 3.53 Å, none at 4.42 Å and half at 6.05 Å", "energy_meV_per_magnetic_atom": -2.5}, {"order": "spins opposed in half of the Gd–Gd pairs at 3.53 Å, none at 4.42 Å and 3/4 at 6.05 Å", "energy_meV_per_magnetic_atom": -1.2}, {"order": "parallel spins", "energy_meV_per_magnetic_atom": 0}]}, "ground_state": {"method": "r²SCAN", "program": "dft", "energy_above_hull_meV_per_atom": 0}, "notes_on_the_results": {"notes": ["By their coarse meshes of k-points, the list's energies can be several meV off.", "Spins are opposed in all of the Gd–Gd pairs at 3.53 Å and in all at 4.42 Å. The spins form alternating (112) layers, 2.7 Å apart. The pairs that O bridges at over 140° are Gd–O–Gd at 4.42 Å (146°), all opposed.", "This is the lowest state found from ten collinear starts. The list's distances and energies, per Gd, are from rougher runs with fewer k-points, on the structure relaxed from parallel spins. With the full k-points, and relaxed only where that promised a gain, this state lies 3.0 meV per Gd below parallel spins. Relaxing this order promised next to no gain, so its structure is the one to which the parallel start relaxed. The list leaves out further states, from −0.6 up."]}}